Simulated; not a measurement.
{"reaction": "MoO2Br2 + SiF(OSiH3)3 → MoO2BrF + SiBr(OSiH3)3", "site": "SiF(OSiH3)3 stands for a fluoride. The surface is silica.", "what": "Exchange. It breaks Mo–Br and Si–F, and makes Mo–F and Si–Br.", "about": "In area-selective deposition, unwanted growth often starts at a few sites or flaws of the surface that should stay bare. This is one first reaction at such a site, of a precursor, a fragment of one, an inhibitor, a co-reactant or a by-product. The second reactant is a small molecule that stands for one site of a surface, and its other groups only cap the bonds that would go on into the solid. It's free in the gas, so it lacks the solid's stiffness, crowding and neighbouring sites, and a cap that bends round and binds can set a value or a trend. Each molecule is taken as a monomer, though some dimerise, as many of Al's do. The entropies and rates are those of two free molecules, so they don't give a chance of sticking to a surface. The reaction was listed by rule, so the same pair may react faster in another way, and its molecules may never have been made. A complex may be held by a cap, and needn't be the lowest. Formulas show which atoms were joined at the start, and no multiple bonds.", "method": {"program": "PySCF 2.15.1, in Gaussian basis sets with density fitting. Elements beyond Kr have scalar-relativistic core potentials, and lighter ones no relativity.", "search": "The learned potential OrbMol-v2 searched each molecule's shapes, conformers and spins. It sought the path from random guesses with the bonds half made, and by drawing the free molecules together, and followed each saddle down on both sides. Isomers of one complex are taken to interconvert freely.", "structures": "The lowest few forms of each molecule and the lowest path's saddles were relaxed in ωB97X-D3(BJ), in def2-TZVP with def2-SVP on C and H. So were that path's intermediates, and the reactants' complex and the deepest one where the potential binds them by over 34 kJ/mol, in one whole spin. That functional also gave the harmonic vibrations (by finite differences), the dipoles, the Mayer bond orders and the Hirshfeld charges, whose free atoms are spherical, spin-restricted Hartree–Fock ones.", "energies": "Single points on those structures in def2-TZVPD, with no counterpoise correction. ωB97M-V is the main method, and each molecule has the spin that is lowest in it. Open shells are unrestricted, and so is a singlet saddle, pair's complex or molecule with a partly filled d shell, where ωB97X-D3(BJ) finds that lower. Those states were tested for stability only in that functional, from which the others start. The d⁰ molecules of Cr, Ru and Os were tested too, unless a doubt says otherwise, but are taken as open shells only where all four functionals prefer that by 8 kJ/mol or more, since exact exchange favours it. Other singlet molecules are restricted and untested. r²SCAN has no exact exchange, and usually puts barriers too low. Spin–orbit coupling is left out, but for the levels of free O, OH and halogen atoms, which are from separate first-order PBE0 runs in our DFT code.", "CCSD(T)": "On restricted Hartree–Fock orbitals with a frozen core, in def2-TZVPP, plus MP2's change on going to def2-QZVPP. It isn't extrapolated to a complete basis. Transition metals' outer s and p shells, and the d shells of Ga to Br and In to I, are correlated in these valence bases with no counterpoise correction, which overbinds their saddles and complexes (by up to 26 kJ/mol, or 39%, in a few tests in MP2).", "thermal_terms": "Ideal gases at 1 bar, of rigid rotors with unscaled harmonic vibrations, each in one conformer. The entropy of modes under about 100 cm⁻¹ is damped by Grimme's formula. All the methods share these terms.", "rates": "Transition-state theory from the free reactants over each saddle, with Eckart's tunnelling. That is in series with their meeting, as hard spheres 5 Å across, and with the products' parting, by detailed balance with such a meeting (or for a single product, with its falling apart at kT/h). They're forward rates, in the limit of high pressure, with any complex in a steady state. An error of 10 kJ/mol changes one eightfold at 300 °C. The shared entropies' error can be tenfold too, and isn't in the spread."}, "known_errors": ["Against measurements on small molecules, ωB97M-V missed three of our five marks. Its reaction enthalpies are off by 7 kJ/mol on average (8%) in 27 cases with no transition metal, which passed, and by 20 (24%) in 14 with one, which missed. Its 16 rates of abstraction are off threefold on average, which passed. Its 12 other rates are off twentyfold, and their changes between like cases by 106%, which missed. The worst are its only two of transition metals: Ti(NMe2)4 with NH3 is ten million times too slow, for no known reason, and Fe(CO)4 with H2, which changes spin, 20,000 times too fast. Its 20 activation energies are off by 7 kJ/mol (42%), which missed. In that order CCSD(T), which lacks that Ti case, is off by 6%, 16%, elevenfold, eightfold and 21%. Four more cases have no calculated rate. Nearly all the rates are of silanes and germanes, and none is of Mo, W, Ru, Rh or Ir, nor of an exchange between centres, a silylation, an addition to an oxo or a transfer of O.", "In 47 random cases with a rate, most of them small, a separate search from other random starts gave one over ten times higher in 1 (2%), by 300,000 times, and over ten times lower in 2.", "DFT refines only the potential's lowest saddle for a stage, unless that fails. ", "No site's model was checked against a measurement on a surface. So a small difference between two sites may be chance."], "molecules": {"MoO2Br2": {"spin": "singlet", "reacting_bonds": ["Mo–Br 2.38 Å, order 1.03"], "charges_e": ["Mo +0.83"], "dipole_D": 1.25, "symmetry_number": 2}, "SiF(OSiH3)3": {"spin": "singlet", "reacting_bonds": ["Si–F 1.58 Å, order 1.22"], "charges_e": ["Si +0.63"], "dipole_D": 2.32, "symmetry_number": 3}, "MoO2BrF": {"spin": "singlet", "reacting_bonds": ["Mo–F 1.84 Å, order 0.82"], "charges_e": ["Mo +0.96"], "dipole_D": 1.12, "symmetry_number": 1}, "SiBr(OSiH3)3": {"spin": "singlet", "reacting_bonds": ["Si–Br 2.22 Å, order 1.08"], "charges_e": ["Si +0.55"], "dipole_D": 0.09, "symmetry_number": 3}}, "reaction_enthalpy_at_298_K_kJ_mol": {"ωB97M-V": 61.0, "PW6B95-D3(BJ)": 69.5, "PBE0-D3(BJ)": 63.6, "r²SCAN-D4": 63.3, "CCSD(T)": 77.2, "range": "16.2 kJ/mol, 24% of their mean size", "signs": "agree"}, "of_which_zero_point_kJ_mol": -1.7, "reaction_entropy_at_298_K_J_mol_K": 11.9, "ωB97M-V_reaction_free_energy_at_1_bar_kJ_mol": {"100 °C": 56.7, "200 °C": 55.7, "300 °C": 54.7, "400 °C": 53.7}, "paths": [{"whole_spin": "singlet", "tries": 200, "path": "The lowest found. A lower one may exist.", "stages": [{"saddle_between": "the reactants' complex and the products' complex, by descents in DFT", "imaginary_mode_cm-1": "72i", "enthalpy_over_the_free_reactants_at_298_K_kJ_mol": {"ωB97M-V": 100.1, "PW6B95-D3(BJ)": 96.8, "PBE0-D3(BJ)": 105.3, "r²SCAN-D4": 107.9, "range": "11.1 kJ/mol, 11% of their mean size", "signs": "agree"}, "of_which_zero_point_kJ_mol": 3.7, "entropy_at_298_K_J_mol_K": -220.5, "parting": ["Mo–Br 2.58 Å, order 0.69", "Si–F 1.89 Å, order 0.49"], "forming": ["Mo–F 2.14 Å, order 0.27", "Si–Br 2.46 Å, order 0.60"], "charge_on_the_first_reactants_atoms_e": 0.1, "structure_Å": "Mo 0.00 0.00 0.00; Br 1.09 -1.88 -1.38; Br -1.96 1.35 0.46; O 0.22 -0.81 1.43; O 1.23 1.10 -0.07; F -0.83 -0.08 -1.96; Si -0.58 -1.53 -3.16; O -1.93 -2.22 -2.59; Si -2.77 -2.05 -1.18; H -1.79 -1.75 -0.09; H -3.75 -0.95 -1.27; H -3.42 -3.34 -0.86; O -0.67 -0.43 -4.34; Si -1.21 1.13 -4.50; H -2.56 1.26 -3.92; H -1.25 1.41 -5.96; H -0.27 2.06 -3.84; O 0.19 -2.73 -3.95; Si 0.75 -2.83 -5.50; H -0.36 -2.68 -6.47; H 1.77 -1.78 -5.75; H 1.37 -4.16 -5.66"}], "lowest_complexes_found": [{"what": "the reactants' complex", "enthalpy_over_the_free_reactants_at_298_K_kJ_mol": {"ωB97M-V": -32.4, "PW6B95-D3(BJ)": -39.6, "PBE0-D3(BJ)": -30.2, "r²SCAN-D4": -30.3, "range": "9.4 kJ/mol, 28% of their mean size", "signs": "agree"}, "entropy_at_298_K_J_mol_K": -181.5, "parting": ["Mo–Br 2.39 Å, order 1.06", "Si–F 1.61 Å, order 1.03"], "forming": ["Mo–F 2.81 Å, order 0.09", "Si–Br 4.14 Å, order 0.00"], "charge_on_the_first_reactants_atoms_e": 0.04}]}], "rates": {"°C": [100, 200, 300, 400], "log10_rate_constant_cm3_per_molecule_and_s": {"ωB97M-V": [-31.9, -28.7, -26.6, -25.1], "PW6B95-D3(BJ)": [-31.5, -28.4, -26.3, -24.8], "PBE0-D3(BJ)": [-32.7, -29.3, -27.1, -25.5], "r²SCAN-D4": [-33.0, -29.6, -27.3, -25.7], "range": [1.5, 1.2, 1.0, 0.9]}, "ωB97M-V_log10_chance_per_collision": [-22.3, -19.1, -17.0, -15.5], "ωB97M-V_limited_at_300_°C_by": "a saddle", "ωB97M-V_tunnelling_factor_at_the_highest_saddle": [1.0, 1.0, 1.0, 1.0]}, "run_times": ["search over shapes, conformers and spins, with the learned potential OrbMol-v2, 4 runs (5 to 17 atoms): 17 to 45 s each on 4 vCPUs (AMD EPYC, Intel Xeon).", "ωB97X-D3(BJ) relaxations and vibrations, and single points in four functionals, in PySCF, 2 runs (5 atoms): 155 to 280 s each on 8 vCPUs (AMD EPYC, Intel Xeon).", "ωB97X-D3(BJ) relaxations and vibrations, and single points in four functionals, in PySCF, 2 runs (17 atoms): 857 to 1,427 s each on 16 vCPUs (AMD EPYC).", "search for a reaction's path, with the learned potential OrbMol-v2, 2 runs (22 atoms): 524 to 908 s each on 16 vCPUs (AMD EPYC, Intel Xeon).", "ωB97X-D3(BJ) saddle search and vibrations, and single points in four functionals, in PySCF (22 atoms): 14,762 s on 32 vCPUs (Intel Xeon).", "ωB97X-D3(BJ) relaxation of a complex, its vibrations, and single points in four functionals, in PySCF (22 atoms): 5,030 s on 32 vCPUs (Intel Xeon).", "CCSD(T) in a triple-zeta basis, and MP2 in that and a quadruple-zeta one, in PySCF, 2 runs (5 atoms): 322 to 796 s each on 8 vCPUs (AMD EPYC, Intel Xeon).", "CCSD(T) in a triple-zeta basis, and MP2 in that and a quadruple-zeta one, in PySCF, 2 runs (17 atoms): 2,596 to 5,037 s each on 32 vCPUs (AMD EPYC)."]}